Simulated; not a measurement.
{"material": "amorphous Si₅₆Al₃₉Ti₅ oxide", "family": "silicate, aluminate and oxynitride glasses", "design": {"Al": 39, "Mg": 0, "Sr": 0, "La": 0, "Y": 0, "Sc": 0, "Ta": 0, "Ti": 5, "nitrogen": 0}, "nominal_atomic_percent": {"Si": 19.96, "Al": 13.9, "Ti": 1.78, "O": 64.35}, "method": "One small cell of this glass, which a learned potential quenched from the melt. r²SCAN in the DFT code relaxed the atoms without spin, in a cell whose volume the potential had set, and HSE06 was run on the result. A gap lies between a cell's highest filled and lowest empty levels at Γ, so tail and defect states count. The formation energy is from the elements' crystals and O₂ and N₂ molecules, with no correction. The quench is many orders of magnitude faster than any real melt's, and the glass has no hydrogen or pores, so a deposited film may be denser or lighter. This composition may crystallise or unmix when it is really melted.", "check_against_measurements": "None of these values has been checked against measurements.", "atoms_in_the_cell": {"Al": 10, "O": 51, "Si": 16, "Ti": 2}, "shows_crystalline_order": false, "formation_energy_ev_per_atom": -2.964, "r2scan_gap_ev": 2.719, "hse06_gap_ev": 4.057, "relaxation": {"converged": true, "steps": 7, "energy_change_ev": -0.117, "largest_force_left_ev_per_angstrom": 0.044}, "structure_from_the_learned_potential": {"cubic_cell_side_angstrom": 10.353, "positions_angstrom": {"Al": [[7.372, 0.279, 6.154], [9.523, 5.849, 9.53], [0.332, 3.907, 3.931], [9.168, 5.898, 4.709], [7.783, 3.824, 10.147], [6.997, 0.825, 9.198], [2.462, 5.225, 5.096], [6.198, 9.655, 3.442], [6.286, 6.231, 8.675], [6.69, 6.729, 3.279]], "O": [[9.255, 6.999, 6.287], [5.514, 8.076, 4.128], [2.338, 4.095, 6.479], [6.419, 0.082, 7.666], [7.324, 6.439, 5.068], [9.623, 4.024, 10.112], [3.94, 8.768, 0.856], [7.829, 9.202, 2.911], [9.7, 8.899, 0.634], [6.158, 0.496, 4.848], [0.245, 6.456, 8.311], [4.38, 3.707, 1.639], [6.859, 7.435, 7.561], [2.215, 2.346, 8.733], [0.992, 0.159, 9.601], [4.544, 8.614, 6.542], [5.221, 0.168, 2.304], [5.646, 2.596, 6.358], [5.69, 10.337, 10.033], [5.169, 7.381, 9.481], [3.75, 1.531, 4.729], [1.479, 0.032, 4.46], [9.791, 8.892, 8.235], [3.463, 10.197, 8.463], [1.85, 4.387, 0.96], [2.792, 4.869, 3.388], [10.205, 6.184, 0.758], [6.972, 3.438, 1.242], [0.662, 5.532, 4.663], [1.338, 2.568, 4.147], [6.889, 2.633, 8.937], [5.571, 4.758, 8.079], [2.922, 8.367, 4.332], [8.637, 0.488, 9.545], [10.014, 3.968, 2.376], [3.305, 0.913, 0.415], [0.267, 8.341, 3.587], [1.099, 8.277, 6.209], [7.878, 9.062, 5.729], [6.126, 7.378, 1.648], [10.346, 3.178, 7.268], [8.593, 6.623, 3.08], [3.733, 6.189, 1.142], [7.731, 5.558, 9.513], [7.838, 3.998, 7.063], [3.776, 6.292, 5.512], [5.869, 2.702, 3.616], [1.832, 1.486, 6.476], [8.469, 1.612, 6.161], [9.168, 3.977, 4.951], [6.07, 5.158, 3.09]], "Si": [[4.781, 7.373, 0.779], [9.002, 3.107, 6.355], [7.661, 7.562, 6.191], [2.451, 0.844, 9.364], [5.856, 3.763, 2.374], [0.041, 7.701, 7.309], [5.291, 1.923, 4.873], [4.198, 7.782, 5.143], [2.129, 1.42, 4.906], [6.369, 3.491, 7.532], [1.401, 8.803, 4.659], [0.241, 4.617, 1.056], [4.536, 10.29, 0.883], [3.187, 4.803, 1.836], [9.874, 9.802, 9.627], [1.622, 2.883, 7.28]], "Ti": [[4.974, 9.229, 8.181], [9.248, 8.254, 2.35]]}}, "structure_relaxed_by_dft": {"cubic_cell_side_angstrom": 10.353, "positions_angstrom": {"Al": [[7.334, 0.281, 6.164], [9.546, 5.829, 9.529], [0.329, 3.899, 3.908], [9.205, 5.921, 4.675], [7.822, 3.802, 10.156], [6.961, 0.824, 9.208], [2.488, 5.202, 5.088], [6.173, 9.642, 3.444], [6.297, 6.219, 8.675], [6.706, 6.73, 3.242]], "O": [[9.275, 7.045, 6.229], [5.507, 8.074, 4.17], [2.354, 4.072, 6.474], [6.385, 0.067, 7.68], [7.351, 6.428, 5.026], [9.65, 4.013, 10.104], [3.901, 8.773, 0.823], [7.827, 9.234, 2.935], [9.654, 8.914, 0.651], [6.125, 0.496, 4.852], [0.219, 6.439, 8.27], [4.41, 3.671, 1.631], [6.924, 7.373, 7.549], [2.171, 2.369, 8.755], [0.958, 0.173, 9.626], [4.521, 8.569, 6.598], [5.181, 0.152, 2.313], [5.656, 2.598, 6.361], [5.637, 0.0, 10.039], [5.194, 7.396, 9.486], [3.744, 1.6, 4.712], [1.507, 0.042, 4.446], [9.788, 8.889, 8.253], [3.404, 10.208, 8.481], [1.891, 4.34, 0.954], [2.822, 4.852, 3.382], [10.293, 6.165, 0.721], [7.007, 3.393, 1.242], [0.68, 5.525, 4.65], [1.326, 2.578, 4.179], [6.89, 2.631, 8.929], [5.566, 4.757, 8.072], [2.915, 8.332, 4.361], [8.606, 0.487, 9.543], [10.018, 4.002, 2.352], [3.269, 0.933, 0.437], [0.258, 8.353, 3.64], [1.11, 8.31, 6.244], [7.819, 9.06, 5.726], [6.103, 7.466, 1.676], [10.351, 3.16, 7.22], [8.618, 6.645, 3.026], [3.787, 6.165, 1.156], [7.738, 5.542, 9.543], [7.844, 4.009, 7.05], [3.824, 6.256, 5.534], [5.908, 2.722, 3.626], [1.858, 1.462, 6.498], [8.446, 1.606, 6.162], [9.16, 3.983, 4.923], [6.073, 5.172, 3.021]], "Si": [[4.767, 7.391, 0.782], [8.996, 3.111, 6.325], [7.672, 7.545, 6.161], [2.404, 0.874, 9.397], [5.879, 3.755, 2.354], [0.032, 7.709, 7.307], [5.297, 1.946, 4.866], [4.197, 7.756, 5.17], [2.135, 1.436, 4.915], [6.375, 3.502, 7.527], [1.407, 8.82, 4.689], [0.29, 4.605, 1.035], [4.491, 10.291, 0.893], [3.222, 4.77, 1.829], [9.843, 9.8, 9.646], [1.626, 2.872, 7.265]], "Ti": [[4.9, 9.251, 8.221], [9.254, 8.302, 2.392]]}}, "run_times": ["a learned potential's quench at 7 K/ps in LAMMPS, 4 melts to a run, 4 runs (401 atoms): 3,787 to 5,021 s each on 4 vCPUs (AMD EPYC).", "a learned potential's quench of 6 small cells in LAMMPS (81 atoms): 266 s on 4 vCPUs (AMD EPYC).", "r²SCAN relaxation, 6 runs (79 to 81 atoms): 35 to 63 s each on 16 vCPUs (Intel Xeon).", "r²SCAN single point, 6 runs (79 to 81 atoms): 6 to 15 s each on 16 vCPUs (Intel Xeon).", "HSE06 single point, 6 runs (79 to 81 atoms): 21 to 41 s each on 16 vCPUs (Intel Xeon)."]}